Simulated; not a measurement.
{"formula": "Mg4RhCu", "space_group": "I422", "property": "Bader charges", "method": {"name": "r²SCAN, with Bader's analysis of the density", "program": "our DFT code", "known_error": "In our tests on over 100 crystals, our DFT code's and VASP's mean charges of an element differed by 0.01 e in the median, and by about 0.3 e at most, in perchlorates, where our DFT code's match a calculation with all the electrons."}, "notes": ["A Bader charge is not an oxidation state: in a salt it's usually smaller, and in an alloy it also counts how the atoms share the space.", "Our own script averages the atoms' charges, and gives any maximum of the density on a bond between two like atoms of a non-metal or metalloid to those atoms.", "Electrons between the atoms, as in an electride, count as an atom's unless the density has a maximum there."], "values": {"mean_charges_e": {"Mg": 1.39, "Rh": -3.67, "Cu": -1.88}, "mean_basin_volumes_Å3": {"Mg": 8.3, "Rh": 45.1, "Cu": 29.1}}, "structure": {"cell": {"a": 6.31, "c": 5.401}, "sites": [["Mg", "8j", 0.1757, 0.6757, 0.25], ["Rh", "2a", 0, 0, 0], ["Cu", "2b", 0, 0, 0.5]], "relaxed_in": "r²SCAN", "starting_structure": "a guess, made by putting other elements into another crystal's structure, and relaxing or resizing it with learned potentials"}, "ground_state": {"method": "r²SCAN", "program": "our DFT code", "energy_above_hull_meV_per_atom": 0, "magnetic_order": "none"}, "run_times": {"this_property": ["Our DFT code, r²SCAN single point with Bader charges (6 atoms, 768 k-points): 18 s on 4 vCPUs (AMD EPYC)."]}}